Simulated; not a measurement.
{"subject": "Diffusion of Au's own atoms along the Σ5 (001) twist boundary of Au (fcc)", "series": ["Solutes and the host's own atoms diffusing along the Σ5 (001) twist boundary of Au (fcc), in which the moving element changes", "Diffusion of the host's own atoms along grain boundaries of Au (fcc), in which the boundary changes", "Diffusion of the host's own atoms along the Σ5 (001) twist boundary of metals, in which the host changes"], "method": "Plane-wave PAW r²SCAN, at a cutoff of 420 eV, with no spin–orbit coupling, zero-point energy, tunnelling or entropy. The periodic cell has 150 sites and one defect, 9.2 Å from its images. Its size is fixed, as are the atoms at its second boundary, 14.8 Å away on one side and 16.8 Å on the other side. The perfect crystal's cell has 108 sites, and meshes that are about as dense. A learned potential proposed the defect's forms and the hops between them, some of several atoms at once, within about 4.5 Å of the boundary. An optimiser of ours then relaxed on r²SCAN's forces the forms that might be lowest, and the forms and saddles of the lowest routes, aiming at 0.03 eV/Å, on 4 k-points and with a Gaussian smearing of 0.25 eV. Those runs had no spin. Hops in which atoms pass from site to site in a ring round the cell were left out. Each relaxed hop was traced from end to end, in steps that move no atom by more than about 1 Å, so a short one may have no points but its ends and its top. No frequencies were calculated. Each energy is a single point on 23 k-points, with a search for lower electronic states, extrapolated from a smearing of 0.15 eV. There the program solves a few k-points and interpolates to the rest, and the search's trials take a coarser mesh. The other methods are such single points on r²SCAN's deciding structures, on 23 k-points, scaled to their own volume of Au: PBEsol (330 eV, lengths × 0.9893) and RPBE (330 eV, lengths × 1.0183). Lengths, charges and moments are r²SCAN's. A route is a chain of hops that carries the defect on without end, at least partly along the named direction, and its migration barrier is its highest point over that defect's lowest form. An activation energy adds the cost of forming that defect, with the host's atoms taken from or given to the perfect crystal.", "known_errors": "In random cases without a gap, a second search, twice as hard and on another potential, changed the easiest direction's value by 0.03 eV on average (2% of the mean value), and by over 0.1 eV in 4 of 32, and the other direction's by 0.02 eV on average (1% of the mean value), and by over 0.1 eV in 3 of 32. In tests, mostly of metals' grain boundaries, a new search in a cell of about twice the area changed the easiest direction's value by 0.15 eV on average (8% of the mean value), and by over 0.1 eV in 7 of 12, and the other direction's by 0.13 eV on average (6% of the mean value), and by over 0.1 eV in 3 of 11. One ordered boundary or interface at 0 K isn't a real one, which is more disordered and has many routes.", "lab_check": "This sort missed its lab check, of activation energies in metals. Differences between guests in one metal were off by 0.41 eV, or 148% of their measured size. Differences between metals' self-diffusion were off by 0.50 eV, or 54% of their measured size. Most guests' measurements are of the triple product, which includes segregation, and were compared with the route's top over the guest in the perfect crystal. The median of three of our higher-energy boundaries stood for a polycrystal. Each was taken in its easiest direction, though a real polycrystal needs the harder ones too.", "clean_boundary": {"method": "r²SCAN", "crystal": "fcc", "sigma": 5, "disorientation_deg": 36.87, "energy_J_m2": 0.309, "excess_volume_A": 0.32, "work_of_separation_J_m2": 1.8, "roomiest_hole_radius_A": 2.16, "roomiest_hole_radius_in_the_bulk_A": 2.06, "repeat_in_coincidence_cells": 1, "found_by": "A search of 17,059 trials on interatomic potentials, ranked by the learned PET-MAD, varied the grains' slide, the boundary's number of atoms and its repeat, at the crystal's composition. r²SCAN relaxed the lowest candidates, and this is the lowest of those that ended soundly, or the simplest that ties with it. Another form lies within 3% of its energy."}, "doubts": ["Some of these results are doubtful; see the notes after them."], "in_the_perfect_crystal": [{"defect": "the Au vacancy", "searched": {"PET-MAD": {"starts": 5, "forms": 1, "paths": 1}, "r²SCAN": {"forms": 1, "paths": 1}}, "forms": [{"form": "A", "emptiest_Au_site_before_it_was_emptied": {"neighbours_A": {"Au": [2.92, 2.92, 2.92, 2.92, 2.92, 2.92, 2.92, 2.92, 2.92, 2.92, 2.92, 2.92]}, "next_atom_beyond_those_A": 4.12, "Voronoi_volume_A3": 17.5}, "nearest_atom_to_that_site_now_A": 2.85, "over_the_lowest_form_eV": {"r²SCAN": 0.0}}], "formation_energy_eV": {"r²SCAN": 0.43, "PBEsol": 0.62, "RPBE": 0.3}, "main_hops": [{"hop": 1, "between_forms": ["A", "A"], "atoms_that_move_A": [["Au", 2.79]], "Au_at_the_top": {"neighbours_A": {"Au": [2.68, 2.68, 2.68, 2.68, 3.12, 3.12, 3.12, 3.13]}, "next_atom_beyond_those_A": 3.8, "Voronoi_volume_A3": 21.7, "Bader_charge_e": -0.0}, "top_over_its_two_ends_eV": {"r²SCAN": [0.51, 0.51]}, "top_over_the_lowest_form_eV": {"r²SCAN": 0.51}}], "lowest_route_in_any_direction": {"hops_in_a_repeat": 1, "repeat_A": 2.91, "highest_hop": 1, "migration_barrier_eV": {"r²SCAN": 0.51, "PBEsol": 0.67, "RPBE": 0.46}}}, {"defect": "the Au interstitial", "searched": {"PET-MAD": {"starts": 36, "forms": 2, "paths": 119}, "r²SCAN": {"forms": 1, "paths": 1, "further_tops_looked_at": 4}}, "forms": [{"form": "A", "Au_atom_farthest_off_a_site": {"neighbours_A": {"Au": [2.51, 2.61, 2.61, 2.61, 2.61, 2.82, 3.06, 3.08, 3.09, 3.1]}, "next_atom_beyond_those_A": 4.07, "Voronoi_volume_A3": 16.1, "from_the_nearest_Au_site_A": 1.3, "Bader_charge_e": -0.06}, "host_atoms_well_off_their_sites": 2, "over_the_lowest_form_eV": {"r²SCAN": 0.0}}], "formation_energy_eV": {"r²SCAN": 3.18, "PBEsol": 3.86, "RPBE": 2.76}, "main_hops": [{"hop": 1, "between_forms": ["A", "A"], "atoms_that_move_A": [["Au", 1.21], ["Au", 0.97], ["Au", 0.96]], "Au_at_the_top": {"neighbours_A": {"Au": [2.54, 2.56, 2.59, 2.6, 2.63, 2.67]}, "next_atom_beyond_those_A": 3.13, "Voronoi_volume_A3": 16.3, "Bader_charge_e": -0.05}, "top_over_its_two_ends_eV": {"r²SCAN": [0.01, 0.01]}, "top_over_the_lowest_form_eV": {"r²SCAN": 0.01}}], "lowest_route_in_any_direction": {"hops_in_a_repeat": 2, "repeat_A": 4.12, "highest_hop": 1, "migration_barrier_eV": {"r²SCAN": 0.01, "PBEsol": 0.03, "RPBE": 0.02}}}], "at_the_boundary": [{"defect": "the Au vacancy", "searched": {"PET-MAD": {"starts": 52, "forms": 21, "paths": 120}, "r²SCAN": {"forms": 17, "paths": 4, "further_tops_looked_at": 13}}, "forms": [{"form": "A", "emptiest_Au_site_before_it_was_emptied": {"height_A": 1.25, "neighbours_A": {"Au": [2.69, 2.85, 2.86, 2.86, 2.88, 2.9, 2.9, 2.91, 2.94, 2.99]}, "next_atom_beyond_those_A": 3.7, "Voronoi_volume_A3": 18.5}, "nearest_atom_to_that_site_now_A": 1.85, "host_atoms_well_off_their_sites": 1, "over_the_lowest_form_eV": {"r²SCAN": 0.0}}, {"form": "B", "emptiest_Au_site_before_it_was_emptied": {"height_A": 1.25, "neighbours_A": {"Au": [2.7, 2.85, 2.86, 2.86, 2.87, 2.9, 2.9, 2.91, 2.94, 3.0]}, "next_atom_beyond_those_A": 3.7, "Voronoi_volume_A3": 18.5}, "nearest_atom_to_that_site_now_A": 1.71, "host_atoms_well_off_their_sites": 1, "over_the_lowest_form_eV": {"r²SCAN": 0.0}}, {"form": "C", "emptiest_Au_site_before_it_was_emptied": {"height_A": 1.25, "neighbours_A": {"Au": [2.7, 2.85, 2.86, 2.87, 2.87, 2.9, 2.91, 2.91, 2.93, 3.0]}, "next_atom_beyond_those_A": 3.7, "Voronoi_volume_A3": 18.6}, "nearest_atom_to_that_site_now_A": 1.69, "host_atoms_well_off_their_sites": 1, "over_the_lowest_form_eV": {"r²SCAN": 0.0}}, {"form": "D", "emptiest_Au_site_before_it_was_emptied": {"height_A": 1.25, "neighbours_A": {"Au": [2.69, 2.85, 2.86, 2.87, 2.88, 2.9, 2.9, 2.91, 2.95, 3.0]}, "next_atom_beyond_those_A": 3.66, "Voronoi_volume_A3": 18.6}, "nearest_atom_to_that_site_now_A": 1.75, "host_atoms_well_off_their_sites": 1, "over_the_lowest_form_eV": {"r²SCAN": 0.01}}, {"form": "E", "emptiest_Au_site_before_it_was_emptied": {"height_A": 1.25, "neighbours_A": {"Au": [2.7, 2.86, 2.86, 2.87, 2.88, 2.9, 2.9, 2.91, 2.95, 3.0]}, "next_atom_beyond_those_A": 3.66, "Voronoi_volume_A3": 18.6}, "nearest_atom_to_that_site_now_A": 1.8, "host_atoms_well_off_their_sites": 1, "over_the_lowest_form_eV": {"r²SCAN": 0.03}}], "formation_energy_eV": {"r²SCAN": 0.4, "PBEsol": 0.51, "RPBE": 0.28}, "main_hops": [{"hop": 1, "between_forms": ["D", "C"], "atoms_that_move_A": [["Au", 2.06], ["Au", 1.48], ["Au", 1.29]], "Au_at_the_top": {"height_A": 0.52, "neighbours_A": {"Au": [2.82, 2.85, 2.88, 2.9, 2.94, 2.94, 2.96, 3.2, 3.3, 3.41, 3.47, 3.51]}, "next_atom_beyond_those_A": 4.02, "Voronoi_volume_A3": 20.8, "Bader_charge_e": 0.02}, "top_over_its_two_ends_eV": {"r²SCAN": [0.01, 0.02]}, "top_over_the_lowest_form_eV": {"r²SCAN": 0.02}}, {"hop": 2, "between_forms": ["A", "B"], "atoms_that_move_A": [["Au", 2.02], ["Au", 1.47], ["Au", 1.18]], "Au_at_the_top": {"height_A": 0.6, "neighbours_A": {"Au": [2.82, 2.83, 2.86, 2.88, 2.92, 2.99, 3.01, 3.16, 3.19, 3.24, 3.38, 3.41]}, "next_atom_beyond_those_A": 4.09, "Voronoi_volume_A3": 20.1, "Bader_charge_e": 0.02}, "top_over_its_two_ends_eV": {"r²SCAN": [0.02, 0.02]}, "top_over_the_lowest_form_eV": {"r²SCAN": 0.02}}, {"hop": 3, "between_forms": ["A", "B"], "atoms_that_move_A": [["Au", 2.14], ["Au", 1.66], ["Au", 1.35]], "Au_at_the_top": {"height_A": 0.51, "neighbours_A": {"Au": [2.83, 2.83, 2.87, 2.88, 2.89, 2.99, 3.02, 3.11, 3.22, 3.31, 3.49, 3.51]}, "next_atom_beyond_those_A": 3.99, "Voronoi_volume_A3": 20.3, "Bader_charge_e": 0.02}, "top_over_its_two_ends_eV": {"r²SCAN": [0.03, 0.03]}, "top_over_the_lowest_form_eV": {"r²SCAN": 0.03}}, {"hop": 4, "between_forms": ["D", "C"], "atoms_that_move_A": [["Au", 2.09], ["Au", 1.55], ["Au", 1.36]], "Au_at_the_top": {"height_A": 0.48, "neighbours_A": {"Au": [2.83, 2.84, 2.86, 2.88, 2.89, 2.98, 3.01, 3.15, 3.22, 3.31, 3.49, 3.5]}, "next_atom_beyond_those_A": 3.99, "Voronoi_volume_A3": 20.4, "Bader_charge_e": 0.02}, "top_over_its_two_ends_eV": {"r²SCAN": [0.04, 0.05]}, "top_over_the_lowest_form_eV": {"r²SCAN": 0.05}}], "lowest_route_along_[310]": {"hops_in_a_repeat": 2, "repeat_A": {"[310]": 6.52, "[-130]": 0.0}, "highest_hop": 4, "migration_barrier_eV": {"r²SCAN": 0.05, "PBEsol": 0.08, "RPBE": 0.08}}, "lowest_route_along_[-130]": {"hops_in_a_repeat": 2, "repeat_A": {"[310]": 0.0, "[-130]": 6.52}, "highest_hop": 3, "migration_barrier_eV": {"r²SCAN": 0.03, "PBEsol": 0.04, "RPBE": 0.06}}}, {"defect": "the Au interstitial", "searched": {"PET-MAD": {"starts": 198, "forms": 24, "paths": 404}, "r²SCAN": {"forms": 8, "paths": 3, "further_tops_looked_at": 24}}, "forms": [{"form": "A", "Au_atom_farthest_off_a_site": {"height_A": 1.02, "neighbours_A": {"Au": [2.68, 2.69, 2.69, 2.76, 2.76, 2.89, 2.9, 3.01, 3.01]}, "next_atom_beyond_those_A": 3.56, "Voronoi_volume_A3": 17.9, "from_the_nearest_Au_site_A": 1.36, "Bader_charge_e": -0.01}, "host_atoms_well_off_their_sites": 6, "over_the_lowest_form_eV": {"r²SCAN": 0.0}}, {"form": "B", "Au_atom_farthest_off_a_site": {"height_A": 1.02, "neighbours_A": {"Au": [2.68, 2.69, 2.69, 2.75, 2.76, 2.89, 2.9, 3.03, 3.03]}, "next_atom_beyond_those_A": 3.53, "Voronoi_volume_A3": 17.9, "from_the_nearest_Au_site_A": 1.36, "Bader_charge_e": -0.01}, "host_atoms_well_off_their_sites": 6, "over_the_lowest_form_eV": {"r²SCAN": 0.0}}, {"form": "C", "Au_atom_farthest_off_a_site": {"height_A": 1.03, "neighbours_A": {"Au": [2.68, 2.69, 2.69, 2.75, 2.76, 2.89, 2.9, 3.02, 3.03]}, "next_atom_beyond_those_A": 3.53, "Voronoi_volume_A3": 17.9, "from_the_nearest_Au_site_A": 1.36, "Bader_charge_e": -0.02}, "host_atoms_well_off_their_sites": 6, "over_the_lowest_form_eV": {"r²SCAN": 0.0}}, {"form": "D", "Au_atom_farthest_off_a_site": {"height_A": 1.03, "neighbours_A": {"Au": [2.68, 2.69, 2.69, 2.75, 2.76, 2.9, 2.9, 3.01, 3.01]}, "next_atom_beyond_those_A": 3.56, "Voronoi_volume_A3": 17.9, "from_the_nearest_Au_site_A": 1.35, "Bader_charge_e": -0.02}, "host_atoms_well_off_their_sites": 6, "over_the_lowest_form_eV": {"r²SCAN": 0.01}}, {"form": "E", "Au_atom_farthest_off_a_site": {"height_A": 0.64, "neighbours_A": {"Au": [2.66, 2.68, 2.75, 2.78, 2.79, 2.82, 2.84, 2.88, 3.05, 3.2]}, "next_atom_beyond_those_A": 3.61, "Voronoi_volume_A3": 17.5, "from_the_nearest_Au_site_A": 1.65, "Bader_charge_e": -0.04}, "host_atoms_well_off_their_sites": 4, "over_the_lowest_form_eV": {"r²SCAN": 0.2}}, {"form": "F", "Au_atom_farthest_off_a_site": {"height_A": 0.63, "neighbours_A": {"Au": [2.67, 2.69, 2.77, 2.77, 2.77, 2.85, 2.85, 2.86, 3.0, 3.19]}, "next_atom_beyond_those_A": 3.76, "Voronoi_volume_A3": 17.5, "from_the_nearest_Au_site_A": 1.7, "Bader_charge_e": -0.04}, "host_atoms_well_off_their_sites": 5, "over_the_lowest_form_eV": {"r²SCAN": 0.2}}, {"form": "G", "Au_atom_farthest_off_a_site": {"height_A": 0.6, "neighbours_A": {"Au": [2.66, 2.67, 2.76, 2.77, 2.78, 2.82, 2.84, 2.85, 2.99, 3.24]}, "next_atom_beyond_those_A": 3.72, "Voronoi_volume_A3": 17.4, "from_the_nearest_Au_site_A": 1.71, "Bader_charge_e": -0.04}, "host_atoms_well_off_their_sites": 4, "over_the_lowest_form_eV": {"r²SCAN": 0.21}}], "formation_energy_eV": {"r²SCAN": 0.52, "PBEsol": 0.7, "RPBE": 0.45}, "main_hops": [{"hop": 1, "between_forms": ["B", "F"], "atoms_that_move_A": [["Au", 1.0], ["Au", 0.89]], "Au_at_the_top": {"height_A": 1.22, "neighbours_A": {"Au": [2.74, 2.76, 2.76, 2.79, 2.8, 2.84, 2.95, 2.98, 3.16, 3.21, 3.43]}, "next_atom_beyond_those_A": 3.94, "Voronoi_volume_A3": 18.4, "Bader_charge_e": -0.01}, "top": "Its higher end, as no barrier was found between the two.", "top_over_its_two_ends_eV": {"r²SCAN": [0.2, 0.0]}, "top_over_the_lowest_form_eV": {"r²SCAN": 0.2}}, {"hop": 2, "between_forms": ["E", "F"], "atoms_that_move_A": [["Au", 1.54], ["Au", 1.21], ["Au", 0.96]], "Au_at_the_top": {"height_A": 1.01, "neighbours_A": {"Au": [2.65, 2.7, 2.71, 2.72, 2.72, 2.95, 2.96, 2.98, 3.24, 3.4]}, "next_atom_beyond_those_A": 3.8, "Voronoi_volume_A3": 18.4, "Bader_charge_e": -0.03}, "top_over_its_two_ends_eV": {"r²SCAN": [0.02, 0.02]}, "top_over_the_lowest_form_eV": {"r²SCAN": 0.22}}, {"hop": 3, "between_forms": ["B", "E"], "atoms_that_move_A": [["Au", 2.01], ["Au", 1.99], ["Au", 1.54]], "Au_at_the_top": {"height_A": 0.77, "neighbours_A": {"Au": [2.65, 2.69, 2.71, 2.75, 2.76, 2.83, 2.85, 3.08, 3.24, 3.26, 3.4]}, "next_atom_beyond_those_A": 4.02, "Voronoi_volume_A3": 17.8, "Bader_charge_e": -0.04}, "top_over_its_two_ends_eV": {"r²SCAN": [0.24, 0.04]}, "top_over_the_lowest_form_eV": {"r²SCAN": 0.24}}], "lowest_route_along_[310]": {"hops_in_a_repeat": 3, "repeat_A": {"[310]": 6.52, "[-130]": 6.52}, "highest_hop": 3, "migration_barrier_eV": {"r²SCAN": 0.24, "PBEsol": 0.29, "RPBE": 0.21}}, "lowest_route_along_[-130]": {"hops_in_a_repeat": 3, "repeat_A": {"[310]": 6.52, "[-130]": 6.52}, "highest_hop": 3, "migration_barrier_eV": {"r²SCAN": 0.24, "PBEsol": 0.29, "RPBE": 0.21}}}], "result": {"in the perfect crystal": {"carried_in_r²SCAN_by": "the Au vacancy", "activation_energy_eV": {"r²SCAN": 0.94, "PBEsol": 1.29, "RPBE": 0.76}}, "along [310]": {"carried_in_r²SCAN_by": "the Au vacancy", "activation_energy_eV": {"r²SCAN": 0.45, "PBEsol": 0.59, "RPBE": 0.36}}, "along [-130]": {"carried_in_r²SCAN_by": "the Au vacancy", "activation_energy_eV": {"r²SCAN": 0.43, "PBEsol": 0.55, "RPBE": 0.34}}, "easiest_direction_less_the_perfect_crystal_eV": {"r²SCAN": -0.51, "PBEsol": -0.74, "RPBE": -0.42}, "agreement": "The methods agree on the sign. In r²SCAN, PBEsol and RPBE the activation energy is lower along the boundary. They span 0.32 eV, or 43% of the largest.", "log10_rates": {"about": "The common logarithm of (kT/h) exp(−E/kT), per second, with that activation energy as E. The prefactor is assumed, and entropies and correlation are left out, so it may be off by a few powers of ten.", "at_100_C": {"easiest direction": {"r²SCAN": 7.1, "PBEsol": 5.5, "RPBE": 8.3, "spread": 2.8}, "perfect crystal": {"r²SCAN": 0.2, "PBEsol": -4.5, "RPBE": 2.6, "spread": 7.1}}, "at_400_C": {"easiest direction": {"r²SCAN": 9.9, "PBEsol": 9.0, "RPBE": 10.6, "spread": 1.6}, "perfect crystal": {"r²SCAN": 6.1, "PBEsol": 3.5, "RPBE": 7.5, "spread": 4.0}}}}, "structures": {"of": "the Au vacancy, at the boundary, relaxed in r²SCAN", "cell_A": [[6.5214, 6.5214, 0.0], [-6.5214, 6.5214, 0.0], [1.8342, -0.6117, 31.5686]], "boundary_at_z_A": 15.78, "symbols": "Au Au Au Au Au Au Au Au Au Au Au Au Au Au Au Au Au Au Au Au Au Au Au Au Au Au Au Au Au Au Au Au Au Au Au Au Au Au Au Au Au Au Au Au Au Au Au Au Au Au Au Au Au Au Au Au Au Au Au Au Au Au Au Au Au Au Au Au Au Au Au Au Au Au Au Au Au Au Au Au Au Au Au Au Au Au Au Au Au Au Au Au Au Au Au Au Au Au Au Au Au Au Au Au Au Au Au Au Au Au Au Au Au Au Au Au Au Au Au Au Au Au Au Au Au Au Au Au Au Au Au Au Au Au Au Au Au Au Au Au Au Au Au Au Au Au Au Au Au", "lowest_form_A": [[3.94, 1.95, 0.14], [0.67, 5.21, 1.91], [4.51, 3.89, 2.27], [5.86, 1.36, 2.27], [1.98, 2.54, 2.28], [3.33, 0.02, 2.28], [3.11, 2.66, 31.35], [4.46, 5.19, 31.35], [7.1, 4.0, 31.35], [1.93, 0.01, 31.36], [3.94, 8.47, 0.14], [0.67, 11.73, 1.91], [4.51, 10.41, 2.27], [5.86, 7.88, 2.27], [1.98, 9.06, 2.28], [3.33, 6.54, 2.28], [3.11, 9.18, 31.35], [4.46, 11.71, 31.35], [7.1, 10.52, 31.35], [1.93, 6.54, 31.36], [6.58, 3.29, 4.27], [2.61, 4.58, 4.27], [5.29, 5.83, 4.26], [1.31, 0.61, 4.27], [3.95, 1.95, 4.37], [5.95, 1.28, 6.36], [3.33, -0.03, 6.36], [2.02, 2.59, 6.37], [4.64, 3.91, 6.36], [0.72, 5.2, 6.37], [4.01, 1.94, 8.42], [5.32, 5.85, 8.44], [1.4, 0.62, 8.43], [6.63, 3.24, 8.43], [2.71, 4.54, 8.44], [6.01, 1.29, 10.5], [3.39, -0.02, 10.5], [4.71, 3.88, 10.5], [2.09, 2.56, 10.5], [0.78, 5.19, 10.49], [2.77, 4.5, 12.5], [5.42, 5.82, 12.61], [1.46, 0.66, 12.64], [6.66, 3.22, 12.62], [4.1, 1.92, 12.59], [3.4, -0.06, 14.72], [4.87, 3.96, 14.9], [7.4, 5.15, 14.58], [2.24, 2.62, 14.6], [6.08, 1.28, 14.65], [2.64, 4.56, 16.75], [6.2, 5.86, 16.92], [1.14, 1.94, 17.01], [4.13, 1.82, 16.63], [1.78, -0.03, 18.91], [4.33, 5.22, 18.96], [3.01, 2.67, 19.0], [6.9, 3.97, 18.9], [5.6, 1.33, 18.98], [3.69, 0.68, 21.02], [5.01, 3.29, 21.02], [1.11, 1.98, 21.05], [6.31, 5.87, 21.05], [2.4, 4.62, 21.05], [5.68, 1.34, 23.1], [6.99, 3.94, 23.11], [1.78, 0.02, 23.12], [4.37, 5.25, 23.12], [3.08, 2.64, 23.11], [5.06, 3.29, 25.19], [6.36, 5.9, 25.19], [7.66, 1.99, 25.19], [3.75, 0.68, 25.18], [2.45, 4.6, 25.2], [5.73, 1.34, 27.26], [1.82, 0.04, 27.26], [7.03, 3.94, 27.26], [4.44, 5.25, 27.26], [3.12, 2.63, 27.26], [2.49, 4.6, 29.26], [7.68, 1.96, 29.36], [5.14, 3.26, 29.35], [6.38, 5.94, 29.36], [3.84, 0.71, 29.35], [6.58, 9.81, 4.27], [2.61, 11.1, 4.28], [5.29, 12.35, 4.26], [1.31, 7.13, 4.27], [3.95, 8.47, 4.37], [5.95, 7.81, 6.36], [3.33, 6.5, 6.37], [2.02, 9.12, 6.36], [4.64, 10.42, 6.37], [0.72, 11.72, 6.37], [4.02, 8.45, 8.43], [5.32, 12.37, 8.44], [1.41, 7.16, 8.44], [6.62, 9.75, 8.44], [2.71, 11.06, 8.44], [6.01, 7.78, 10.52], [3.4, 6.5, 10.52], [4.71, 10.4, 10.52], [2.1, 9.1, 10.51], [0.79, 11.71, 10.53], [2.76, 11.06, 12.54], [5.4, 12.39, 12.53], [1.46, 7.18, 12.58], [6.68, 9.7, 12.61], [4.11, 8.42, 12.6], [3.4, 6.35, 14.53], [4.73, 10.53, 14.54], [7.36, 11.66, 14.62], [2.28, 9.06, 14.7], [5.93, 7.84, 14.87], [2.46, 11.08, 16.8], [5.91, 12.48, 16.81], [0.91, 8.47, 16.99], [3.67, 7.31, 17.02], [5.07, 9.73, 17.08], [1.72, 6.52, 18.92], [4.3, 11.76, 18.98], [2.96, 9.19, 19.01], [7.0, 10.55, 18.93], [5.7, 7.81, 19.06], [3.69, 7.23, 21.05], [5.03, 9.8, 21.04], [1.08, 8.51, 21.03], [6.31, 12.42, 21.04], [2.4, 11.12, 21.05], [5.69, 7.85, 23.12], [7.0, 10.47, 23.12], [1.77, 6.56, 23.12], [4.39, 11.77, 23.11], [3.07, 9.17, 23.12], [5.06, 9.81, 25.19], [6.36, 12.42, 25.19], [7.67, 8.51, 25.19], [3.75, 7.21, 25.19], [2.45, 11.12, 25.2], [5.74, 7.86, 27.26], [1.82, 6.56, 27.26], [7.03, 10.46, 27.26], [4.44, 11.77, 27.26], [3.12, 9.15, 27.26], [2.5, 11.12, 29.26], [7.68, 8.48, 29.36], [5.14, 9.78, 29.35], [6.38, 12.46, 29.36], [3.83, 7.23, 29.35]], "top_of_the_easiest_route_A": [[3.94, 1.95, 0.14], [0.67, 5.21, 1.91], [4.51, 3.89, 2.27], [5.86, 1.36, 2.27], [1.98, 2.54, 2.28], [3.33, 0.02, 2.28], [3.11, 2.66, 31.35], [4.46, 5.19, 31.35], [7.1, 4.0, 31.35], [1.93, 0.01, 31.36], [3.94, 8.47, 0.14], [0.67, 11.73, 1.91], [4.51, 10.41, 2.27], [5.86, 7.88, 2.27], [1.98, 9.06, 2.28], [3.33, 6.54, 2.28], [3.11, 9.18, 31.35], [4.46, 11.71, 31.35], [7.1, 10.52, 31.35], [1.93, 6.54, 31.36], [6.58, 3.31, 4.26], [2.61, 4.6, 4.28], [5.29, 5.85, 4.26], [1.31, 0.63, 4.28], [3.95, 1.97, 4.37], [5.94, 1.33, 6.36], [3.33, 0.02, 6.36], [2.02, 2.64, 6.37], [4.64, 3.95, 6.36], [0.72, 5.24, 6.37], [4.01, 2.0, 8.43], [5.32, 5.92, 8.44], [1.4, 0.7, 8.44], [6.62, 3.31, 8.44], [2.72, 4.6, 8.44], [5.99, 1.37, 10.49], [3.38, 0.07, 10.5], [4.71, 3.98, 10.51], [2.08, 2.65, 10.52], [0.78, 5.25, 10.49], [2.75, 4.59, 12.5], [5.45, 5.98, 12.6], [1.51, 0.77, 12.67], [6.68, 3.33, 12.6], [4.1, 2.0, 12.61], [3.32, 0.21, 15.28], [4.86, 4.13, 14.7], [7.5, 5.29, 14.58], [2.24, 2.74, 14.62], [6.04, 1.34, 14.61], [2.56, 4.53, 16.77], [6.13, 5.77, 16.88], [1.2, 1.76, 16.94], [4.57, 2.35, 16.74], [1.76, -0.16, 18.93], [4.32, 5.07, 18.95], [2.99, 2.49, 18.99], [6.87, 3.84, 18.86], [5.62, 1.16, 19.02], [3.69, 0.55, 21.04], [5.0, 3.17, 21.01], [1.1, 1.87, 21.05], [6.29, 5.76, 21.03], [2.4, 4.5, 21.04], [5.68, 1.24, 23.1], [6.98, 3.85, 23.11], [1.76, -0.07, 23.12], [4.37, 5.15, 23.11], [3.07, 2.54, 23.11], [5.05, 3.22, 25.18], [6.35, 5.82, 25.19], [7.66, 1.92, 25.18], [3.75, 0.61, 25.18], [2.45, 4.53, 25.2], [5.73, 1.29, 27.26], [1.81, -0.01, 27.26], [7.03, 3.89, 27.26], [4.43, 5.2, 27.26], [3.12, 2.58, 27.26], [2.49, 4.57, 29.26], [7.67, 1.93, 29.36], [5.14, 3.24, 29.36], [6.38, 5.91, 29.35], [3.83, 0.69, 29.35], [6.59, 9.83, 4.26], [2.61, 11.12, 4.28], [5.29, 12.37, 4.26], [1.31, 7.15, 4.28], [3.95, 8.49, 4.37], [5.95, 7.85, 6.36], [3.33, 6.54, 6.37], [2.01, 9.16, 6.36], [4.64, 10.46, 6.36], [0.72, 11.77, 6.37], [4.01, 8.52, 8.43], [5.32, 12.43, 8.44], [1.41, 7.21, 8.43], [6.62, 9.82, 8.44], [2.71, 11.13, 8.44], [6.0, 7.89, 10.53], [3.4, 6.58, 10.52], [4.71, 10.48, 10.52], [2.09, 9.18, 10.49], [0.79, 11.81, 10.52], [2.77, 11.18, 12.52], [5.37, 12.48, 12.54], [1.44, 7.27, 12.53], [6.63, 9.8, 12.68], [4.09, 8.56, 12.62], [3.35, 6.5, 14.49], [4.62, 10.77, 14.62], [7.35, 11.77, 14.61], [2.22, 9.17, 14.68], [5.9, 7.88, 14.85], [2.42, 11.0, 16.85], [5.78, 12.44, 16.77], [0.96, 8.32, 16.98], [3.66, 7.21, 17.06], [5.08, 9.62, 17.01], [1.71, 6.39, 18.94], [4.31, 11.62, 18.98], [2.96, 9.09, 19.01], [7.0, 10.4, 18.88], [5.71, 7.72, 19.03], [3.7, 7.11, 21.03], [5.03, 9.68, 21.04], [1.08, 8.4, 21.04], [6.32, 12.28, 21.04], [2.38, 11.0, 21.05], [5.69, 7.75, 23.11], [6.99, 10.37, 23.12], [1.77, 6.46, 23.11], [4.38, 11.67, 23.12], [3.07, 9.07, 23.11], [5.06, 9.74, 25.19], [6.36, 12.35, 25.18], [7.66, 8.44, 25.18], [3.75, 7.14, 25.18], [2.45, 11.04, 25.2], [5.73, 7.81, 27.26], [1.82, 6.52, 27.26], [7.03, 10.41, 27.26], [4.44, 11.72, 27.26], [3.12, 9.11, 27.26], [2.5, 11.1, 29.26], [7.68, 8.45, 29.36], [5.14, 9.76, 29.36], [6.38, 12.43, 29.35], [3.83, 7.21, 29.35]]}, "notes_on_the_results": {"doubts": ["For the Au vacancy, at the boundary: in its lowest form the two sides have sheared by 0.4 Å, which one defect couldn't do to a wide boundary, so its energy depends on the cell's coverage."]}, "run_times": ["search for forms and paths on the learned potential PET-MAD, 2 runs (149 to 151 atoms): 544 to 2,551 s each on 16 vCPUs (AMD EPYC).", "r²SCAN relaxations of forms, paths and saddles in the DFT code, 39 runs (149 to 151 atoms): 63 to 2,737 s each on 16 vCPUs (AMD EPYC, Intel Xeon).", "search for forms and paths on the learned potential PET-MAD, 20 runs (107 to 151 atoms): 2 to 1,087 s each on 8 vCPUs (AMD EPYC, Intel Xeon).", "r²SCAN single point, with a search for lower electronic states, in the DFT code, 19 runs (149 to 151 atoms): 39 to 50 s each on one H100.", "PBEsol stresses of the perfect crystal, for its lattice, in the DFT code (1 atoms): 5 s on 16 vCPUs (AMD EPYC).", "PBEsol single point, with a search for lower electronic states, in the DFT code, 3 runs (149 atoms): 683 to 699 s each on 16 vCPUs (Intel Xeon).", "PBEsol single point, with a search for lower electronic states, in the DFT code, 8 runs (149 to 151 atoms): 25 to 29 s each on one H100.", "RPBE stresses of the perfect crystal, for its lattice, in the DFT code (1 atoms): 8 s on 16 vCPUs (AMD EPYC).", "RPBE single point, with a search for lower electronic states, in the DFT code, 11 runs (149 to 151 atoms): 24 to 34 s each on one H100.", "r²SCAN single point, with a search for lower electronic states, in the DFT code (150 atoms): 1,922 s on 16 vCPUs (Intel Xeon).", "r²SCAN relaxations of forms, paths and saddles in the DFT code, 5 runs (107 to 109 atoms): 253 to 1,328 s each on 8 vCPUs (AMD EPYC).", "r²SCAN single point, with a search for lower electronic states, in the DFT code, 5 runs (107 to 109 atoms): 30 to 39 s each on one H200.", "PBEsol single point, with a search for lower electronic states, in the DFT code, 5 runs (107 to 109 atoms): 17 to 22 s each on one H200.", "RPBE single point, with a search for lower electronic states, in the DFT code, 5 runs (107 to 109 atoms): 12 to 17 s each on one H200."]}